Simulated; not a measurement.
{"material": "R-3m KLaS₂(10-14) on C2/m As₂Te₃(001)", "family": "junctions of semiconductors and insulators", "design": {"substrate": "As2Te3", "film": "KLaS2", "fit": 1}, "method": "One abrupt interface between two stoichiometric slabs in vacuum, at 0 K, with the film strained to the substrate. Indices are on the axes of each space group's standard setting. Each crystal was relaxed beforehand in r²SCAN+rVV10 in VASP. The learned potential PET-MAD ranked its faces and endings, and with D3 chose the arrangement, and but for magnetic metals and some other magnets set the film's thinning and inner displacements and each slab's far face, which DFT holds as they are. r²SCAN+rVV10 in our DFT code (PAW, 480 eV, dipole correction) relaxed up to 6 Å on each side of the interface, and the same atoms of each slab alone, for up to three pairs of endings. The values are those of the pair with the highest work of separation less the cost of its two cuts, which is the potential's less what the bare slabs gain in DFT. Band edges are those of the unstrained bulk crystals in HSE06, plus any spin–orbit shift from r²SCAN in VASP, lined up by the atoms' potentials in each slab's middle, and followed to the interface along any field there.", "check_against_measurements": {"summary": "The valence offsets were compared with published measurements on 103 pairs, whatever face was measured, and the conduction offsets on 40, many of them derived from measured gaps. They were 0.91 and 0.93 eV off (root mean square). Half of the valence offsets were within 0.38 eV, but 19 missed by over 1 eV, and the worst by 3.9 eV. Sorted afterwards, those with a face that is said to be made neutral by a partly filled plane, or with a warning of a field, did no better than predicting no change, and those with a gap of over 6 eV were about 1.2 eV off. The work and the dipole are unchecked. About a fifth of the library was added after this comparison: most of its magnets, ordered alloys and semimetals, every crystal of over 24 atoms, and those with Pr, Nd or a noble gas.", "properties": {"valence offset": {"bar": "missed, with a mean error in a change of 0.92 eV, against a bar of 0.35 and 1.76 for predicting no change", "least_change_taken_as_resolved": "0.95 eV"}, "conduction offset": {"bar": "missed, with a mean error in a change of 0.70 eV, against a bar of 0.35 and 1.42 for predicting no change", "least_change_taken_as_resolved": "0.95 eV"}}}, "known_limit": "Our DFT code often warns that a k-mesh, which is shifted off Γ, lacks the crystal's symmetry. For 107 bulk crystals with that warning, the HSE06 gaps were within 0.1 eV of VASP's. Its effect on the slabs is untested.", "warnings": ["Spin–orbit coupling may close or invert As₂Te₃'s gap, which these edges don't allow for, so they may be out by a few tenths of an eV.", "Nothing tests how far the two crystals would react in time, or whether this interface could be grown. Other faces, endings or oxygen contents can give very different values."], "substrate": {"formula": "As2Te3", "space_group": "C2/m", "lattice_lengths_A": [14.653, 4.022, 10.022], "face": "(001)", "cells_in_the_ending": 1, "outer_planes_before_relaxing": "As, Te at 1.0 Å, Te at 1.5 Å, As at 3.0 Å", "on_the_relaxed_bare_face": "each element's outermost atom lies at a depth of 0.0 Å for As and 0.8 Å for Te", "hse06_gap_eV": 0.67, "r2scan_rvv10_gap_without_spin_orbit_coupling_eV": 0.57, "spin_orbit_coupling_included": true, "bare_ionisation_energy_eV": 4.89, "bare_electron_affinity_eV": 4.23}, "film": {"formula": "KLaS2", "space_group": "R-3m", "lattice_lengths_A": [4.272, 4.272, 21.785], "face": "(10-14)", "cells_in_the_ending": 1, "outer_planes_before_relaxing": "KLaS, S at 0.3 Å", "on_the_relaxed_bare_face": "each element's outermost atom lies at a depth of 0.0 Å for S, 0.0 Å for K and 0.3 Å for La", "note": "The lattice lengths are the unstrained crystal's, and the bare levels the strained film's.", "hse06_gap_eV": 3.45, "r2scan_rvv10_gap_without_spin_orbit_coupling_eV": 2.95, "spin_orbit_coupling_included": true, "bare_ionisation_energy_eV": 5.41, "bare_electron_affinity_eV": 1.96}, "fit": "4 cells of KLaS₂(10-14) on 5 of As₂Te₃(001), with [3-2-1-1] along [1-30], in 147.3 Å² and 246 atoms; the film is strained by +3.1% and −4.8% in the plane and +0.7% along its normal", "values": {"valence_offset_eV": -1.22, "conduction_offset_eV": 1.56, "work_of_separation_J_per_m2": 0.34, "shortest_distance_across_A": 2.37, "interface_dipole_eV": -0.71, "alignment": "straddling (type I), with the lower conduction edge in As₂Te₃ and the higher valence edge in As₂Te₃"}, "standard_errors": {}, "definitions": {"valence_offset_eV": "The film's valence edge less the substrate's.", "conduction_offset_eV": "The film's conduction edge less the substrate's.", "work_of_separation_J_per_m2": "The energy to part the interface into two relaxed slabs, with the film still strained.", "shortest_distance_across_A": "The shortest distance between an atom of the substrate and one of the film.", "interface_dipole_eV": "How far joining raises the film's levels against the substrate's, from where a common vacuum level puts them."}, "search": ["the learned potential PET-MAD, with D3's dispersion, relaxed 32 placings, and has a work of separation of 0.39 J/m² for this one", "As₂Te₃ ends, before relaxing and in one cell of its face, in As, Te at 1.0 Å, Te at 1.5 Å, As at 3.0 Å", "KLaS₂ ends, before relaxing and in one cell of its face, in KLaS, S at 0.3 Å"], "other_endings": [], "bonding": "shortest distance across 2.37 Å (S–As, the film's atom first); contacts within 1.17 times their covalent radii and 0.7 Å of both atoms' shortest: S–As 0.7 per nm² at 2.37 Å, La–As 1.4 per nm² at 3.23–3.55 Å, K–As 2.7 per nm² at 3.24–3.70 Å, La–Te 0.7 per nm² at 3.47 Å, K–Te 1.4 per nm² at 3.91–3.99 Å", "structure": {"cell_A": [[-6.032, -7.327, 0.0], [14.076, -7.327, 0.0], [0.0, 0.0, 60.48]], "symbols": "As Te Te As Te Te As Te Te As As Te Te As Te Te As Te Te As As Te Te As Te Te As Te Te As As Te Te As Te Te As Te Te As As Te Te As Te Te As Te Te As As Te Te As Te Te As Te Te As As Te Te As Te Te As Te Te As As Te Te As Te Te As Te Te As As Te Te As Te Te As Te Te As As Te Te As Te Te As Te Te As As Te Te As Te Te As Te Te As As Te Te As Te Te As Te Te As As Te Te As Te Te As Te Te As As Te Te As Te Te As Te Te As As Te Te As Te Te As Te Te As S K La S S K La S S K La S S K La S S K La S S K La S S K La S S K La S S K La S S K La S S K La S S K La S S K La S S K La S S K La S S K La S S K La S S K La S S K La S S K La S S K La S S K La S S K La S S K La S", "substrate_atoms": 150, "positions_from_the_learned_potential_A": [[0.01, -0.35, 6.88], [-2.01, -5.22, 7.72], [12.08, -8.75, 8.32], [-0.0, -6.03, 9.69], [0.0, -3.52, 10.79], [-2.01, -7.03, 11.45], [-2.01, -4.5, 12.54], [12.06, -9.21, 14.0], [0.0, -5.41, 14.47], [0.0, -2.97, 15.5], [-2.01, -6.78, 16.75], [-2.01, -4.35, 17.78], [12.06, -7.87, 18.25], [0.0, -5.25, 19.71], [0.0, -2.72, 20.8], [-2.01, -6.23, 21.45], [-2.01, -3.69, 22.53], [12.06, -8.4, 23.99], [0.0, -4.6, 24.46], [0.0, -2.16, 25.49], [-2.01, -5.97, 26.74], [-2.01, -3.54, 27.77], [0.0, -7.06, 28.24], [0.0, -4.44, 29.7], [0.02, -1.95, 30.85], [-2.01, -5.41, 31.47], [-1.99, -2.91, 32.57], [12.14, -7.46, 33.87], [-0.02, -3.71, 34.54], [0.11, -1.21, 35.27], [-2.0, -7.68, 6.88], [2.01, -5.22, 7.72], [2.02, -1.42, 8.32], [4.02, -6.03, 9.69], [4.02, -3.52, 10.79], [2.01, -7.03, 11.45], [2.01, -4.5, 12.54], [2.01, -1.88, 14.0], [4.02, -5.41, 14.47], [4.02, -2.97, 15.5], [2.01, -6.78, 16.75], [2.01, -4.35, 17.78], [-4.02, -7.87, 18.25], [4.02, -5.25, 19.71], [4.02, -2.72, 20.8], [2.01, -6.23, 21.45], [2.01, -3.69, 22.53], [2.01, -1.07, 23.99], [4.02, -4.6, 24.46], [4.02, -2.16, 25.49], [2.01, -5.97, 26.74], [2.01, -3.54, 27.77], [4.02, -7.06, 28.24], [4.02, -4.44, 29.7], [-2.01, -9.26, 30.84], [2.01, -5.44, 31.46], [2.0, -2.9, 32.56], [-4.04, -7.49, 33.76], [4.0, -3.73, 34.72], [-2.05, -8.59, 35.56], [10.07, -7.68, 6.88], [8.05, -12.55, 7.72], [8.06, -8.75, 8.32], [-4.03, -6.03, 9.69], [10.06, -10.85, 10.79], [8.04, -14.36, 11.45], [8.04, -11.83, 12.54], [8.04, -9.21, 14.0], [-4.02, -5.41, 14.47], [10.05, -10.3, 15.5], [8.04, -14.11, 16.75], [8.04, -11.68, 17.78], [8.04, -7.87, 18.25], [-4.02, -5.25, 19.71], [10.05, -10.05, 20.8], [8.04, -13.55, 21.45], [8.04, -11.02, 22.53], [8.04, -8.4, 23.99], [10.05, -11.92, 24.46], [10.05, -9.49, 25.49], [8.04, -13.3, 26.74], [8.04, -10.87, 27.77], [-4.02, -7.06, 28.24], [10.05, -11.77, 29.7], [10.07, -9.23, 30.78], [8.04, -12.71, 31.43], [8.07, -10.22, 32.54], [8.07, -7.44, 33.88], [10.03, -10.99, 34.58], [10.08, -8.5, 35.34], [2.03, -7.68, 6.88], [6.04, -5.22, 7.72], [0.01, -8.75, 8.32], [8.04, -6.03, 9.69], [2.01, -10.85, 10.79], [6.03, -7.03, 11.45], [6.03, -4.5, 12.54], [-0.0, -9.21, 14.0], [8.04, -5.41, 14.47], [2.01, -10.3, 15.5], [6.03, -6.78, 16.75], [6.03, -4.35, 17.78], [0.0, -7.87, 18.25], [8.04, -5.25, 19.71], [2.01, -10.05, 20.8], [6.03, -6.23, 21.45], [6.03, -3.69, 22.53], [-0.0, -8.4, 23.99], [8.04, -4.6, 24.46], [2.01, -9.49, 25.49], [6.03, -5.97, 26.74], [6.03, -3.54, 27.77], [8.04, -7.06, 28.24], [8.04, -4.44, 29.7], [1.99, -9.26, 30.88], [6.03, -5.4, 31.49], [0.01, -10.26, 32.62], [-0.07, -7.45, 34.05], [2.04, -11.02, 34.56], [2.04, -8.52, 35.29], [6.05, -7.68, 6.88], [4.02, -12.55, 7.72], [4.04, -8.75, 8.32], [6.03, -13.35, 9.69], [6.03, -10.85, 10.79], [10.05, -7.03, 11.45], [4.02, -11.83, 12.54], [4.02, -9.21, 14.0], [6.03, -12.73, 14.47], [6.03, -10.3, 15.5], [10.05, -6.78, 16.75], [4.02, -11.68, 17.78], [4.02, -7.87, 18.25], [6.03, -12.58, 19.71], [6.03, -10.05, 20.8], [10.05, -6.23, 21.45], [4.02, -11.02, 22.53], [4.02, -8.4, 23.99], [6.03, -11.92, 24.46], [6.03, -9.49, 25.49], [10.05, -5.97, 26.74], [4.02, -10.87, 27.77], [12.06, -7.06, 28.24], [6.03, -11.77, 29.7], [6.02, -9.23, 30.78], [10.06, -5.43, 31.47], [4.01, -10.25, 32.55], [4.02, -7.48, 33.82], [6.1, -11.04, 34.56], [6.04, -8.54, 35.21], [2.98, -9.64, 53.6], [7.72, -5.08, 53.54], [3.61, -6.97, 53.35], [6.42, -7.88, 53.31], [3.78, -6.9, 50.54], [2.53, -9.67, 50.42], [6.58, -7.82, 50.44], [7.33, -5.11, 50.27], [6.66, -7.82, 47.53], [3.41, -6.93, 47.36], [7.43, -5.1, 47.36], [2.17, -9.7, 47.19], [7.56, -5.12, 44.45], [6.32, -7.89, 44.28], [2.3, -9.72, 44.28], [3.07, -7.0, 44.11], [2.39, -9.71, 41.41], [7.2, -5.15, 41.24], [3.13, -6.97, 41.2], [5.91, -7.92, 41.19], [3.32, -6.94, 38.36], [2.07, -9.8, 38.26], [6.12, -7.84, 38.36], [6.76, -5.18, 38.09], [0.97, -5.98, 53.6], [-0.33, -8.74, 53.54], [1.6, -3.3, 53.35], [4.4, -4.22, 53.31], [1.77, -3.24, 50.54], [0.52, -6.01, 50.42], [4.57, -4.16, 50.44], [-0.71, -8.77, 50.27], [4.65, -4.16, 47.53], [1.4, -3.27, 47.36], [-0.61, -8.76, 47.36], [0.16, -6.04, 47.19], [-0.49, -8.78, 44.45], [4.31, -4.23, 44.28], [0.29, -6.06, 44.28], [1.06, -3.34, 44.11], [0.37, -6.04, 41.38], [-0.87, -8.8, 41.21], [1.14, -3.33, 41.16], [3.92, -4.24, 41.07], [1.34, -3.28, 38.32], [0.09, -6.03, 37.71], [4.11, -4.24, 38.17], [-1.16, -8.84, 38.06], [-1.04, -2.32, 53.6], [-2.34, -5.08, 53.54], [7.63, -14.29, 53.35], [-3.64, -7.88, 53.31], [7.8, -14.23, 50.54], [-1.49, -2.35, 50.42], [-3.47, -7.82, 50.44], [-2.72, -5.11, 50.27], [-3.4, -7.82, 47.53], [7.43, -14.26, 47.36], [-2.62, -5.1, 47.36], [-1.86, -2.38, 47.19], [-2.5, -5.12, 44.45], [-3.74, -7.89, 44.28], [-1.73, -2.4, 44.28], [13.12, -7.0, 44.11], [-1.63, -2.39, 41.37], [-2.87, -5.16, 41.16], [13.19, -6.98, 41.16], [-4.13, -7.92, 41.02], [13.29, -6.92, 38.32], [-1.96, -2.47, 38.02], [-4.04, -7.84, 38.15], [-3.33, -5.21, 38.04], [11.02, -5.98, 53.6], [9.73, -8.74, 53.54], [5.62, -10.63, 53.35], [8.43, -11.54, 53.31], [5.79, -10.57, 50.54], [10.58, -6.01, 50.42], [8.59, -11.49, 50.44], [9.34, -8.77, 50.27], [8.67, -11.48, 47.53], [5.42, -10.59, 47.36], [9.44, -8.76, 47.36], [10.21, -6.04, 47.19], [9.57, -8.78, 44.45], [8.33, -11.56, 44.28], [10.34, -6.06, 44.28], [5.08, -10.67, 44.11], [10.42, -6.06, 41.38], [9.22, -8.84, 41.22], [5.18, -10.67, 41.19], [7.95, -11.59, 41.01], [5.29, -10.59, 38.37], [10.04, -6.02, 37.83], [8.08, -11.53, 38.1], [8.76, -8.85, 38.13]], "relaxed_positions_A": [[0.01, -0.35, 6.88], [-2.01, -5.22, 7.72], [12.08, -8.75, 8.32], [-0.0, -6.03, 9.69], [0.0, -3.52, 10.79], [-2.01, -7.03, 11.45], [-2.01, -4.5, 12.54], [12.06, -9.21, 14.0], [0.0, -5.41, 14.47], [0.0, -2.97, 15.5], [-2.01, -6.78, 16.75], [-2.01, -4.35, 17.78], [12.06, -7.87, 18.25], [0.0, -5.25, 19.71], [0.0, -2.72, 20.8], [-2.01, -6.23, 21.45], [-2.01, -3.69, 22.53], [12.06, -8.4, 23.99], [0.0, -4.6, 24.46], [0.0, -2.16, 25.49], [-2.01, -5.97, 26.74], [-2.01, -3.54, 27.77], [0.0, -7.06, 28.24], [0.0, -4.44, 29.7], [0.01, -1.95, 30.82], [-2.0, -5.44, 31.43], [-1.98, -2.95, 32.55], [12.07, -7.53, 33.74], [-0.01, -3.7, 34.48], [0.05, -1.18, 35.18], [-2.0, -7.68, 6.88], [2.01, -5.22, 7.72], [2.02, -1.42, 8.32], [4.02, -6.03, 9.69], [4.02, -3.52, 10.79], [2.01, -7.03, 11.45], [2.01, -4.5, 12.54], [2.01, -1.88, 14.0], [4.02, -5.41, 14.47], [4.02, -2.97, 15.5], [2.01, -6.78, 16.75], [2.01, -4.35, 17.78], [-4.02, -7.87, 18.25], [4.02, -5.25, 19.71], [4.02, -2.72, 20.8], [2.01, -6.23, 21.45], [2.01, -3.69, 22.53], [2.01, -1.07, 23.99], [4.02, -4.6, 24.46], [4.02, -2.16, 25.49], [2.01, -5.97, 26.74], [2.01, -3.54, 27.77], [4.02, -7.06, 28.24], [4.02, -4.44, 29.7], [-1.99, -9.26, 30.84], [2.0, -5.42, 31.43], [2.0, -2.83, 32.55], [-4.08, -7.49, 33.67], [4.04, -3.77, 34.7], [-1.88, -8.65, 35.66], [10.07, -7.68, 6.88], [8.05, -12.55, 7.72], [8.06, -8.75, 8.32], [-4.03, -6.03, 9.69], [10.06, -10.85, 10.79], [8.04, -14.36, 11.45], [8.04, -11.83, 12.54], [8.04, -9.21, 14.0], [-4.02, -5.41, 14.47], [10.05, -10.3, 15.5], [8.04, -14.11, 16.75], [8.04, -11.68, 17.78], [8.04, -7.87, 18.25], [-4.02, -5.25, 19.71], [10.05, -10.05, 20.8], [8.04, -13.55, 21.45], [8.04, -11.02, 22.53], [8.04, -8.4, 23.99], [10.05, -11.92, 24.46], [10.05, -9.49, 25.49], [8.04, -13.3, 26.74], [8.04, -10.87, 27.77], [-4.02, -7.06, 28.24], [10.05, -11.77, 29.7], [10.06, -9.25, 30.79], [8.04, -12.75, 31.4], [8.08, -10.29, 32.53], [8.05, -7.54, 33.8], [10.02, -11.05, 34.55], [10.05, -8.55, 35.32], [2.03, -7.68, 6.88], [6.04, -5.22, 7.72], [0.01, -8.75, 8.32], [8.04, -6.03, 9.69], [2.01, -10.85, 10.79], [6.03, -7.03, 11.45], [6.03, -4.5, 12.54], [0.0, -9.21, 14.0], [8.04, -5.41, 14.47], [2.01, -10.3, 15.5], [6.03, -6.78, 16.75], [6.03, -4.35, 17.78], [0.0, -7.87, 18.25], [8.04, -5.25, 19.71], [2.01, -10.05, 20.8], [6.03, -6.23, 21.45], [6.03, -3.69, 22.53], [0.0, -8.4, 23.99], [8.04, -4.6, 24.46], [2.01, -9.49, 25.49], [6.03, -5.97, 26.74], [6.03, -3.54, 27.77], [8.04, -7.06, 28.24], [8.04, -4.44, 29.7], [2.0, -9.27, 30.87], [6.03, -5.42, 31.45], [0.02, -10.29, 32.59], [0.01, -7.53, 33.99], [2.05, -11.08, 34.52], [2.1, -8.57, 35.25], [6.05, -7.68, 6.88], [4.02, -12.55, 7.72], [4.04, -8.75, 8.32], [6.03, -13.35, 9.69], [6.03, -10.85, 10.79], [10.05, -7.03, 11.45], [4.02, -11.83, 12.54], [4.02, -9.21, 14.0], [6.03, -12.73, 14.47], [6.03, -10.3, 15.5], [10.05, -6.78, 16.75], [4.02, -11.68, 17.78], [4.02, -7.87, 18.25], [6.03, -12.58, 19.71], [6.03, -10.05, 20.8], [10.05, -6.23, 21.45], [4.02, -11.02, 22.53], [4.02, -8.4, 23.99], [6.03, -11.92, 24.46], [6.03, -9.49, 25.49], [10.05, -5.97, 26.74], [4.02, -10.87, 27.77], [12.06, -7.06, 28.24], [6.03, -11.77, 29.7], [6.02, -9.25, 30.8], [10.05, -5.46, 31.42], [4.01, -10.31, 32.52], [4.05, -7.55, 33.72], [6.08, -11.12, 34.51], [6.04, -8.62, 35.19], [2.98, -9.66, 53.58], [7.72, -5.09, 53.52], [3.61, -6.98, 53.33], [6.42, -7.89, 53.29], [3.78, -6.92, 50.52], [2.54, -9.69, 50.4], [6.59, -7.84, 50.42], [7.34, -5.12, 50.25], [6.66, -7.83, 47.51], [3.41, -6.94, 47.34], [7.43, -5.11, 47.34], [2.17, -9.72, 47.17], [7.56, -5.13, 44.43], [6.32, -7.91, 44.26], [2.3, -9.74, 44.26], [3.07, -7.02, 44.09], [2.4, -9.72, 41.37], [7.2, -5.16, 41.22], [3.14, -6.99, 41.19], [5.93, -7.93, 41.14], [3.33, -6.98, 38.3], [2.15, -9.85, 38.23], [6.12, -7.86, 38.33], [6.76, -5.19, 38.06], [0.97, -6.0, 53.58], [-0.32, -8.76, 53.52], [1.6, -3.32, 53.33], [4.41, -4.23, 53.29], [1.77, -3.25, 50.52], [0.53, -6.02, 50.4], [4.58, -4.18, 50.42], [-0.71, -8.78, 50.25], [4.65, -4.17, 47.51], [1.4, -3.28, 47.34], [-0.61, -8.77, 47.34], [0.16, -6.05, 47.17], [-0.48, -8.8, 44.43], [4.31, -4.24, 44.26], [0.29, -6.07, 44.26], [1.06, -3.35, 44.09], [0.39, -6.06, 41.32], [-0.85, -8.81, 41.19], [1.15, -3.34, 41.15], [3.93, -4.25, 40.99], [1.36, -3.28, 38.27], [0.07, -5.99, 37.74], [4.11, -4.31, 38.12], [-1.09, -8.85, 37.88], [-1.04, -2.33, 53.58], [-2.33, -5.09, 53.52], [7.63, -14.31, 53.33], [-3.64, -7.89, 53.29], [7.81, -14.24, 50.52], [-1.48, -2.36, 50.4], [-3.47, -7.84, 50.42], [-2.72, -5.12, 50.25], [-3.39, -7.83, 47.51], [7.43, -14.27, 47.34], [-2.62, -5.11, 47.34], [-1.85, -2.39, 47.17], [-2.49, -5.13, 44.43], [-3.73, -7.91, 44.26], [-1.72, -2.41, 44.26], [13.12, -7.02, 44.09], [-1.61, -2.4, 41.33], [-2.86, -5.16, 41.16], [13.19, -6.99, 41.16], [-4.12, -7.93, 40.96], [13.3, -6.94, 38.28], [-1.95, -2.48, 38.01], [-4.1, -7.84, 38.12], [-3.31, -5.23, 38.01], [11.02, -6.0, 53.58], [9.73, -8.76, 53.52], [5.62, -10.64, 53.33], [8.43, -11.56, 53.29], [5.8, -10.58, 50.52], [10.58, -6.02, 50.4], [8.6, -11.5, 50.42], [9.35, -8.78, 50.25], [8.67, -11.5, 47.51], [5.42, -10.61, 47.34], [9.44, -8.77, 47.34], [10.21, -6.05, 47.17], [9.57, -8.8, 44.43], [8.33, -11.57, 44.26], [10.34, -6.07, 44.26], [5.08, -10.68, 44.09], [10.44, -6.07, 41.34], [9.24, -8.85, 41.19], [5.18, -10.68, 41.18], [7.95, -11.59, 40.95], [5.31, -10.6, 38.33], [10.05, -6.03, 37.85], [8.08, -11.54, 38.07], [8.78, -8.85, 38.02]], "largest_force_eV_per_A": 0.038}, "run_times": ["structure search with the learned potential PET-MAD and D3 (246 atoms): 471 s on 16 vCPUs (AMD EPYC).", "r²SCAN+rVV10 potentials and edges of a bulk crystal in our DFT code, 2 runs (4 to 10 atoms): 6 to 7 s each on 16 vCPUs (AMD EPYC).", "HSE06 band edges of a bulk crystal in our DFT code, 2 runs (4 to 10 atoms): 8 to 19 s each on 16 vCPUs (AMD EPYC).", "r²SCAN+rVV10 relaxation of a slab in our DFT code (246 atoms): 1,745 s on 60 vCPUs (Intel Xeon).", "r²SCAN+rVV10 single point of a slab in our DFT code, 3 runs (96 to 246 atoms): 57 to 780 s each on 16 vCPUs (Intel Xeon).", "r²SCAN+rVV10 relaxation of a slab in our DFT code, 2 runs (96 to 150 atoms): 125 to 420 s each on 16 vCPUs (Intel Xeon).", "r²SCAN+rVV10 relaxation of a slab in our DFT code, with no result as it stopped with an error, 2 runs: 1,105 to 1,315 s each on 16 vCPUs (Intel Xeon)."]}